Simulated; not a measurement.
{"material": "Fm-3m SrO(100) on P-43m Cu₃TaSe₄(100)", "family": "junctions of semiconductors and insulators", "design": {"substrate": "Cu3TaSe4", "film": "SrO", "fit": 1}, "method": "One abrupt interface between two stoichiometric slabs in vacuum, at 0 K, with the film strained to the substrate. Indices are on the axes of each space group's standard setting. Each crystal was relaxed beforehand in r²SCAN+rVV10 in VASP. The learned potential PET-MAD ranked its faces and endings, and with D3 chose the arrangement, and but for magnetic metals and some other magnets set the film's thinning and inner displacements and each slab's far face, which DFT holds as they are. r²SCAN+rVV10 in our DFT code (PAW, 480 eV, dipole correction) relaxed up to 6 Å on each side of the interface, and the same atoms of each slab alone, for up to three pairs of endings. The values are those of the pair with the highest work of separation less the cost of its two cuts, which is the potential's less what the bare slabs gain in DFT. That pair's bare substrate is then looked up in a table, made once beforehand, of the slabs that this library's calculations relaxed for the same cut of that face. The lowest in the same cell and on the same k-mesh is taken, unless one on another mesh, or in a smaller cell that tiles this one, is clearly lower. Any with more paired anions is passed over. The table's slab is run as it stands, in this cell and on this k-mesh, and here it's 0.20 J/m² lower than the search's own. So the work of separation, the substrate's bare levels and the dipole are that slab's. The bare film is the search's own, and may not be its lowest. The field that carries the joined cell's band edges to the interface is still fitted with the search's own slab. Band edges are those of the unstrained bulk crystals in HSE06, plus any spin–orbit shift, lined up by the atoms' potentials in each slab's middle, and followed to the interface along any field there. The spin–orbit shifts of Cu₃TaSe₄ and SrO are from r²SCAN in VASP.", "check_against_measurements": {"summary": "The valence offsets were compared with published measurements on 103 pairs, whatever face was measured, and the conduction offsets on 40, many of them derived from measured gaps. They were 0.91 and 0.93 eV off (root mean square). Half of the valence offsets were within 0.38 eV, but 19 missed by over 1 eV, and the worst by 3.9 eV. Sorted afterwards, those with a face that is said to be made neutral by a partly filled plane, or with a warning of a field, did no better than predicting no change, and those with a gap of over 6 eV were about 1.2 eV off. The work and the dipole are unchecked. About a fifth of the library was added after this comparison: most of its magnets, ordered alloys and semimetals, every crystal of over 24 atoms, and those with Pr, Nd or a noble gas.", "properties": {"valence offset": {"bar": "missed, with a mean error in a change of 0.92 eV, against a bar of 0.35 and 1.76 for predicting no change", "least_change_taken_as_resolved": "0.95 eV"}, "conduction offset": {"bar": "missed, with a mean error in a change of 0.70 eV, against a bar of 0.35 and 1.42 for predicting no change", "least_change_taken_as_resolved": "0.95 eV"}}}, "known_limit": "Our DFT code often warns that a k-mesh, which is shifted off Γ, lacks the crystal's symmetry. For 107 bulk crystals with that warning, the HSE06 gaps were within 0.1 eV of VASP's. Its effect on the slabs is untested.", "warnings": ["Nothing tests how far the two crystals would react in time, or whether this interface could be grown. Other faces, endings or oxygen contents can give very different values."], "caution": "Some of these results are doubtful; see the notes after them.", "substrate": {"formula": "Cu3TaSe4", "space_group": "P-43m", "lattice_lengths_A": [5.619, 5.619, 5.619], "face": "(100)", "cells_in_the_ending": 2, "outer_planes_before_relaxing": "Cu, Se₄ at 1.4 Å, Cu₄Ta₂ at 2.8 Å", "on_the_relaxed_bare_face": "each element's outermost atom lies at a depth of 0.0 Å for Se, 1.4 Å for Cu and 1.5 Å for Ta", "hse06_gap_eV": 2.39, "r2scan_rvv10_gap_without_spin_orbit_coupling_eV": 1.74, "spin_orbit_coupling_included": true, "bare_ionisation_energy_eV": 6.19, "bare_electron_affinity_eV": 3.8}, "film": {"formula": "SrO", "space_group": "Fm-3m", "lattice_lengths_A": [5.149, 5.149, 5.149], "face": "(100)", "cells_in_the_ending": 1, "outer_planes_before_relaxing": "SrO, SrO at 2.6 Å", "on_the_relaxed_bare_face": "each element's outermost atom lies at a depth of 0.0 Å for Sr and 0.1 Å for O", "note": "The lattice lengths are the unstrained crystal's, and the bare levels the strained film's.", "hse06_gap_eV": 4.77, "r2scan_rvv10_gap_without_spin_orbit_coupling_eV": 3.75, "spin_orbit_coupling_included": true, "bare_ionisation_energy_eV": 4.58, "bare_electron_affinity_eV": -0.19}, "fit": "5 cells of SrO(100) on 2 of Cu₃TaSe₄(100), with [031] along [011], in 63.2 Å² and 134 atoms; the film is strained by −2.4% and −2.4% in the plane and +1.5% along its normal", "values": {"valence_offset_eV": -0.07, "conduction_offset_eV": 2.31, "work_of_separation_J_per_m2": 0.74, "shortest_distance_across_A": 1.86, "interface_dipole_eV": -1.68, "alignment": "between types I and II, as the two valence edges are nearly level"}, "standard_errors": {}, "definitions": {"valence_offset_eV": "The film's valence edge less the substrate's.", "conduction_offset_eV": "The film's conduction edge less the substrate's.", "work_of_separation_J_per_m2": "The energy to part the interface into two relaxed slabs, with the film still strained.", "shortest_distance_across_A": "The shortest distance between an atom of the substrate and one of the film.", "interface_dipole_eV": "How far joining raises the film's levels against the substrate's, from where a common vacuum level puts them."}, "search": ["the learned potential PET-MAD, with D3's dispersion, relaxed 32 placings, and has a work of separation of 1.09 J/m² for this one, against its own bare slabs", "Cu₃TaSe₄(100) is made neutral by a partly filled outer plane, and ends, before relaxing and in 2 cells of its face, in Cu, Se₄ at 1.4 Å, Cu₄Ta₂ at 2.8 Å", "SrO ends, before relaxing and in one cell of its face, in SrO, SrO at 2.6 Å"], "other_endings": [], "bonding": "shortest distance across 1.86 Å (O–Cu, the film's atom first); contacts within 1.17 times their covalent radii and 0.7 Å of both atoms' shortest: O–Cu 1.6 per nm² at 1.86 Å, Sr–Se 9.5 per nm² at 3.36–3.65 Å", "structure": {"cell_A": [[5.619, 5.619, 0.0], [-5.619, 5.619, 0.0], [0.0, 0.0, 53.76]], "symbols": "Cu Se Se Se Se Cu Cu Ta Cu Cu Ta Se Se Se Se Cu Cu Se Se Se Se Cu Cu Ta Cu Cu Ta Se Se Se Se Cu Cu Se Se Se Se Cu Cu Ta Cu Cu Ta Se Se Se Se Cu Cu Se Se Se Se Cu Cu Ta Cu Cu Ta Se Se Se Se Cu Sr O Sr O Sr O Sr O Sr O Sr O Sr O Sr O Sr O Sr O Sr O Sr O Sr O Sr O Sr O Sr O Sr O Sr O Sr O Sr O Sr O Sr O Sr O Sr O Sr O Sr O Sr O Sr O Sr O Sr O Sr O Sr O Sr O Sr O Sr O", "substrate_atoms": 64, "positions_from_the_learned_potential_A": [[2.8, 2.81, 7.12], [4.24, 4.24, 8.24], [1.37, 1.38, 8.25], [-1.39, 4.23, 8.21], [1.39, 7.01, 8.2], [0.0, 8.36, 9.64], [2.74, 5.62, 9.64], [2.81, 2.81, 9.69], [-0.0, 2.87, 9.64], [-2.76, 5.61, 9.64], [2.81, 8.43, 9.54], [1.39, 4.22, 11.08], [-1.4, 7.01, 11.08], [1.41, 9.82, 11.0], [4.2, 7.03, 11.0], [-2.81, 8.43, 12.44], [2.81, 8.43, 12.44], [4.22, 4.22, 13.84], [-4.22, 7.02, 13.84], [-1.4, 4.22, 13.84], [1.4, 7.02, 13.84], [-0.0, 8.43, 15.25], [2.81, 5.62, 15.25], [-2.81, 8.43, 15.25], [0.0, 2.81, 15.25], [-2.81, 5.62, 15.25], [2.81, 8.43, 15.25], [1.4, 4.22, 16.66], [-1.4, 7.02, 16.66], [-4.22, 4.22, 16.66], [-1.4, 1.4, 16.66], [-2.81, 8.43, 18.06], [2.81, 8.43, 18.06], [4.22, 4.22, 19.46], [-4.22, 7.02, 19.46], [-1.4, 4.22, 19.46], [1.4, 7.02, 19.46], [-0.0, 8.43, 20.87], [2.81, 5.62, 20.87], [-2.81, 8.43, 20.87], [0.0, 2.81, 20.87], [-2.81, 5.62, 20.87], [2.81, 8.43, 20.87], [1.4, 4.22, 22.28], [-1.4, 7.02, 22.28], [-4.22, 4.22, 22.28], [-1.4, 1.4, 22.28], [2.81, 2.81, 23.69], [-2.81, 2.81, 23.65], [4.19, 4.22, 25.11], [-4.19, 7.02, 25.11], [-1.38, 4.22, 25.03], [1.39, 7.02, 25.03], [-0.02, 8.38, 26.44], [2.73, 5.62, 26.47], [2.81, 2.81, 26.55], [0.02, 2.86, 26.44], [-2.73, 5.63, 26.47], [-2.81, 2.82, 26.42], [1.38, 4.22, 27.93], [-1.38, 7.02, 27.93], [1.38, 9.86, 27.83], [-1.39, 1.39, 27.84], [2.79, 8.43, 29.09], [3.9, 6.18, 46.64], [-0.59, 9.55, 46.56], [-0.6, 9.56, 44.05], [3.9, 6.19, 44.04], [3.9, 6.18, 41.44], [-0.6, 9.56, 41.44], [-0.6, 9.56, 38.82], [3.9, 6.18, 38.82], [3.9, 6.18, 36.21], [-0.6, 9.56, 36.21], [-0.61, 9.54, 33.6], [3.9, 6.2, 33.61], [3.93, 6.11, 31.0], [-0.6, 9.53, 31.15], [-3.97, 5.06, 46.64], [2.78, 8.43, 46.56], [2.78, 8.43, 44.05], [-3.97, 5.06, 44.04], [-3.97, 5.06, 41.44], [2.78, 8.43, 41.44], [2.78, 8.43, 38.82], [-3.97, 5.06, 38.82], [-3.97, 5.06, 36.21], [2.78, 8.43, 36.21], [2.78, 8.43, 33.57], [-3.97, 5.04, 33.61], [-4.0, 5.13, 30.99], [2.78, 8.43, 30.98], [2.78, 2.81, 46.64], [-1.72, 6.18, 46.56], [-1.72, 6.19, 44.05], [2.78, 2.81, 44.04], [2.78, 2.81, 41.44], [-1.72, 6.18, 41.44], [-1.72, 6.18, 38.82], [2.78, 2.81, 38.82], [2.78, 2.81, 36.21], [-1.72, 6.18, 36.21], [-1.72, 6.19, 33.6], [2.78, 2.81, 33.66], [2.78, 2.81, 30.83], [-1.74, 6.15, 31.17], [0.53, 7.31, 46.64], [1.65, 5.06, 46.56], [1.65, 5.06, 44.05], [0.53, 7.31, 44.04], [0.53, 7.31, 41.44], [1.65, 5.06, 41.44], [1.65, 5.06, 38.82], [0.53, 7.31, 38.82], [0.53, 7.31, 36.21], [1.65, 5.06, 36.21], [1.65, 5.05, 33.6], [0.54, 7.32, 33.61], [0.44, 7.28, 30.95], [1.67, 5.09, 31.17], [-0.6, 3.94, 46.64], [0.53, 1.68, 46.56], [0.53, 1.69, 44.05], [-0.6, 3.94, 44.04], [-0.6, 3.94, 41.44], [0.53, 1.69, 41.44], [0.53, 1.69, 38.82], [-0.6, 3.94, 38.82], [-0.6, 3.94, 36.21], [0.53, 1.69, 36.21], [0.54, 1.7, 33.6], [-0.61, 3.93, 33.61], [-0.5, 3.96, 30.94], [0.54, 1.71, 31.15]], "relaxed_positions_A": [[2.8, 2.81, 7.12], [4.24, 4.24, 8.24], [1.37, 1.38, 8.25], [-1.39, 4.23, 8.21], [1.39, 7.01, 8.2], [0.0, 8.36, 9.64], [2.74, 5.62, 9.64], [2.81, 2.81, 9.69], [-0.0, 2.87, 9.64], [-2.76, 5.61, 9.64], [2.81, 8.43, 9.54], [1.39, 4.22, 11.08], [-1.4, 7.01, 11.08], [1.41, 9.82, 11.0], [4.2, 7.03, 11.0], [-2.81, 8.43, 12.44], [2.81, 8.43, 12.44], [4.22, 4.22, 13.84], [-4.22, 7.02, 13.84], [-1.4, 4.22, 13.84], [1.4, 7.02, 13.84], [0.0, 8.43, 15.25], [2.81, 5.62, 15.25], [-2.81, 8.43, 15.25], [0.0, 2.81, 15.25], [-2.81, 5.62, 15.25], [2.81, 8.43, 15.25], [1.4, 4.22, 16.66], [-1.4, 7.02, 16.66], [-4.22, 4.22, 16.66], [-1.4, 1.4, 16.66], [-2.81, 8.43, 18.06], [2.81, 8.43, 18.06], [4.22, 4.22, 19.46], [-4.22, 7.02, 19.46], [-1.4, 4.22, 19.46], [1.4, 7.02, 19.46], [0.0, 8.43, 20.87], [2.81, 5.62, 20.87], [-2.81, 8.43, 20.87], [0.0, 2.81, 20.87], [-2.81, 5.62, 20.87], [2.81, 8.43, 20.87], [1.4, 4.22, 22.28], [-1.4, 7.02, 22.28], [-4.22, 4.22, 22.28], [-1.4, 1.4, 22.28], [2.81, 2.81, 23.69], [-2.81, 2.81, 23.65], [4.19, 4.23, 25.1], [-4.21, 7.01, 25.09], [-1.39, 4.23, 25.03], [1.38, 7.02, 25.03], [-0.02, 8.39, 26.45], [2.73, 5.61, 26.47], [2.8, 2.81, 26.54], [0.01, 2.85, 26.45], [-2.74, 5.63, 26.47], [-2.82, 2.81, 26.42], [1.38, 4.21, 27.92], [-1.39, 7.03, 27.92], [1.39, 9.84, 27.84], [-1.41, 1.41, 27.85], [2.79, 8.43, 29.12], [3.91, 6.18, 46.68], [-0.59, 9.55, 46.6], [-0.59, 9.55, 44.09], [3.91, 6.18, 44.08], [3.91, 6.18, 41.47], [-0.59, 9.55, 41.47], [-0.59, 9.55, 38.86], [3.91, 6.18, 38.86], [3.91, 6.18, 36.25], [-0.59, 9.55, 36.25], [-0.6, 9.54, 33.65], [3.9, 6.2, 33.62], [3.93, 6.11, 31.07], [-0.59, 9.54, 31.18], [-3.96, 5.06, 46.68], [2.78, 8.42, 46.6], [2.78, 8.43, 44.09], [-3.96, 5.06, 44.08], [-3.96, 5.06, 41.47], [2.78, 8.43, 41.47], [2.78, 8.43, 38.86], [-3.96, 5.06, 38.86], [-3.96, 5.06, 36.25], [2.78, 8.43, 36.25], [2.78, 8.43, 33.64], [-3.96, 5.04, 33.62], [-3.99, 5.12, 31.07], [2.78, 8.43, 30.98], [2.78, 2.81, 46.68], [-1.71, 6.18, 46.6], [-1.71, 6.18, 44.09], [2.78, 2.81, 44.08], [2.78, 2.81, 41.47], [-1.71, 6.18, 41.47], [-1.71, 6.18, 38.86], [2.78, 2.81, 38.86], [2.78, 2.81, 36.25], [-1.71, 6.18, 36.25], [-1.72, 6.19, 33.65], [2.78, 2.81, 33.64], [2.78, 2.81, 30.94], [-1.73, 6.15, 31.2], [0.54, 7.3, 46.68], [1.66, 5.05, 46.6], [1.66, 5.06, 44.09], [0.54, 7.3, 44.08], [0.53, 7.3, 41.47], [1.66, 5.06, 41.47], [1.66, 5.06, 38.86], [0.53, 7.3, 38.86], [0.53, 7.3, 36.25], [1.66, 5.06, 36.25], [1.66, 5.05, 33.66], [0.55, 7.31, 33.61], [0.45, 7.28, 31.04], [1.68, 5.08, 31.2], [-0.59, 3.93, 46.68], [0.54, 1.68, 46.6], [0.53, 1.69, 44.09], [-0.59, 3.93, 44.08], [-0.59, 3.93, 41.47], [0.53, 1.68, 41.47], [0.53, 1.68, 38.86], [-0.59, 3.93, 38.86], [-0.59, 3.93, 36.25], [0.53, 1.68, 36.25], [0.55, 1.69, 33.65], [-0.6, 3.92, 33.61], [-0.5, 3.96, 31.04], [0.53, 1.7, 31.18]], "largest_force_eV_per_A": 0.037}, "notes_on_the_results": {"warnings": ["Cu₃TaSe₄'s bare levels, and so the dipole, are those of its partly filled plane, and may be far from a real surface's. So may the line-up, where the crystals hardly bond.", "Alone, the slab of Cu₃TaSe₄ has rearranged, moving an atom of Cu by 4.0 Å. Its bare levels are that slab's, and the work is measured against it.", "The method joins the film to the table's slab again only where under 0.5 J/m² of work is left, so this joined cell is the search's own, and may not be the lowest. A lower one would have a higher work, and could have another line-up and dipole.", "The comparison with measurements had each search's own bare slabs and joined cell, so it doesn't test a work that is found this way."]}, "run_times": ["structure search with the learned potential PET-MAD and D3 (134 atoms): 147 s on 16 vCPUs (AMD EPYC).", "r²SCAN+rVV10 potentials and edges of a bulk crystal in our DFT code, 2 runs (2 to 8 atoms): 5 to 6 s each on 16 vCPUs (AMD EPYC, Intel Xeon).", "HSE06 band edges of a bulk crystal in our DFT code, 2 runs (2 to 8 atoms): 6 to 12 s each on 16 vCPUs (AMD EPYC, Intel Xeon).", "r²SCAN+rVV10 relaxation of a slab in our DFT code, 3 runs (64 to 134 atoms): 55 to 741 s each on 16 vCPUs (AMD EPYC, Intel Xeon).", "r²SCAN+rVV10 single point of a slab in our DFT code, 3 runs (64 to 134 atoms): 71 to 1,068 s each on 16 vCPUs (Intel Xeon).", "r²SCAN+rVV10 single point of the table's slab in our DFT code (64 atoms): 102 s on 16 vCPUs (AMD EPYC).", "HSE06 band edges of Cu₃TaSe₄, at listed points and over the zone, in our DFT code (8 atoms): 18 s on 16 vCPUs (AMD EPYC).", "HSE06 band edges of SrO, at listed points and over the zone, in our DFT code (2 atoms): 7 s on 16 vCPUs (Intel Xeon)."]}